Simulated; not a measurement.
{"material": "I-42m Cu₂CdSnS₄(001) on P-4m2 AlInP₂(001) [zincblende (100)]", "family": "junctions of semiconductors and insulators", "design": {"substrate": "AlInP2", "film": "Cu2CdSnS4", "fit": 1}, "method": "One abrupt interface between two stoichiometric slabs in vacuum, at 0 K, with the film strained to the substrate. Indices are on the axes of each space group's standard setting. Each crystal was relaxed beforehand in r²SCAN+rVV10 in VASP. The learned potential PET-MAD ranked its faces and endings, and with D3 chose the arrangement, and but for magnetic metals and some other magnets set the film's thinning and inner displacements and each slab's far face, which DFT holds as they are. r²SCAN+rVV10 in our DFT code (PAW, 480 eV, dipole correction) relaxed up to 6 Å on each side of the interface, and the same atoms of each slab alone, for up to three pairs of endings. The values are those of the pair with the highest work of separation less the cost of its two cuts, which is the potential's less what the bare slabs gain in DFT. Band edges are those of the unstrained bulk crystals in HSE06, plus any spin–orbit shift from r²SCAN in VASP, lined up by the atoms' potentials in each slab's middle, and followed to the interface along any field there.", "check_against_measurements": {"summary": "The valence offsets were compared with published measurements on 103 pairs, whatever face was measured, and the conduction offsets on 40, many of them derived from measured gaps. They were 0.91 and 0.93 eV off (root mean square). Half of the valence offsets were within 0.38 eV, but 19 missed by over 1 eV, and the worst by 3.9 eV. Sorted afterwards, those with a face that is said to be made neutral by a partly filled plane, or with a warning of a field, did no better than predicting no change, and those with a gap of over 6 eV were about 1.2 eV off. The work and the dipole are unchecked. About a fifth of the library was added after this comparison: most of its magnets, ordered alloys and semimetals, every crystal of over 24 atoms, and those with Pr, Nd or a noble gas.", "properties": {"valence offset": {"bar": "missed, with a mean error in a change of 0.92 eV, against a bar of 0.35 and 1.76 for predicting no change", "least_change_taken_as_resolved": "0.95 eV"}, "conduction offset": {"bar": "missed, with a mean error in a change of 0.70 eV, against a bar of 0.35 and 1.42 for predicting no change", "least_change_taken_as_resolved": "0.95 eV"}}}, "warnings": ["Under this face, AlInP₂'s ordered cell has planes with unlike shares of In and Al, where a random alloy's are alike. So its bare levels and the values belong to this ordering and ending, and needn't be the alloy's.", "AlInP₂ is a small ordered cell, which stands for a crystal whose mixed atoms are usually disordered. Its gap and band edges may differ from a random one's by a few tenths of an eV.", "Nothing tests how far the two crystals would react in time, or whether this interface could be grown. Other faces, endings or oxygen contents can give very different values."], "caution": "Some of these results are doubtful; see the notes after them.", "substrate": {"formula": "AlInP2", "space_group": "P-4m2", "lattice_lengths_A": [4.0, 4.0, 5.688], "face": "(001)", "cells_in_the_ending": 2, "outer_planes_before_relaxing": "In, P₂ at 1.5 Å, Al₂ at 2.8 Å", "on_the_relaxed_bare_face": "each element's outermost atom lies at a depth of 0.0 Å for In, 0.3 Å for P and 1.7 Å for Al", "hse06_gap_eV": 2.19, "r2scan_rvv10_gap_without_spin_orbit_coupling_eV": 1.84, "spin_orbit_coupling_included": true, "bare_ionisation_energy_eV": 5.24, "bare_electron_affinity_eV": 3.06}, "film": {"formula": "Cu2CdSnS4", "space_group": "I-42m", "lattice_lengths_A": [5.559, 5.559, 10.857], "face": "(001)", "cells_in_the_ending": 1, "outer_planes_before_relaxing": "Cu, S₂ at 1.2 Å, CdSn at 2.7 Å (the cut goes through a plane of Cu₂, and leaves it partly filled, with Cu)", "on_the_relaxed_bare_face": "each element's outermost atom lies at a depth of 0.0 Å for Cu, 0.1 Å for S, 1.6 Å for Cd and 1.6 Å for Sn", "note": "The lattice lengths are the unstrained crystal's, and the bare levels the strained film's.", "hse06_gap_eV": 1.07, "r2scan_rvv10_gap_without_spin_orbit_coupling_eV": 0.29, "spin_orbit_coupling_included": true, "bare_ionisation_energy_eV": 5.61, "bare_electron_affinity_eV": 4.54}, "fit": "1 cell of Cu₂CdSnS₄(001) on 2 of AlInP₂(001), with [100] along [110], in 32.0 Å² and 72 atoms; the film is strained by +1.8% and +1.8% in the plane and −2.5% along its normal", "values": {"valence_offset_eV": -0.68, "conduction_offset_eV": -1.79, "work_of_separation_J_per_m2": 1.45, "shortest_distance_across_A": 2.24, "interface_dipole_eV": -0.31, "alignment": "staggered (type II), with the lower conduction edge in Cu₂CdSnS₄ and the higher valence edge in AlInP₂"}, "standard_errors": {"valence_offset_eV": 0.2, "conduction_offset_eV": 0.2, "interface_dipole_eV": 0.2}, "definitions": {"valence_offset_eV": "The film's valence edge less the substrate's.", "conduction_offset_eV": "The film's conduction edge less the substrate's.", "work_of_separation_J_per_m2": "The energy to part the interface into two relaxed slabs, with the film still strained.", "shortest_distance_across_A": "The shortest distance between an atom of the substrate and one of the film.", "interface_dipole_eV": "How far joining raises the film's levels against the substrate's, from where a common vacuum level puts them.", "standard_errors": "Rough allowances for tied endings, a field in a slab, charge in r²SCAN's bands or a semimetal's gap on the k-mesh. They aren't statistical, and leave out the method's own error."}, "search": ["the learned potential PET-MAD, with D3's dispersion, relaxed 32 placings, and has a work of separation of 1.45 J/m² for this one", "AlInP₂(001) is made neutral by a partly filled outer plane, and ends, before relaxing and in 2 cells of its face, in In, P₂ at 1.5 Å, Al₂ at 2.8 Å", "Cu₂CdSnS₄ ends, before relaxing and in one cell of its face, in Cu, S₂ at 1.2 Å, CdSn at 2.7 Å (the cut goes through a plane of Cu₂, and leaves it partly filled, with Cu)", "AlInP₂'s indices are on its ordered cell's axes, and its (001) is the (100) face of its parent zincblende"], "other_endings": [], "bonding": "shortest distance across 2.24 Å (Cu–P, the film's atom first); contacts within 1.17 times their covalent radii and 0.7 Å of both atoms' shortest: Cu–P 6.3 per nm² at 2.24 Å, S–In 6.3 per nm² at 2.68 Å", "structure": {"cell_A": [[4.0, 4.0, 0.0], [-4.0, 4.0, 0.0], [0.0, 0.0, 60.48]], "symbols": "In P P Al Al P P In In P P Al Al P P In In P P Al Al P P In In P P Al Al P P In Cu S S Cd Sn S S Cu Cu S S Cd Sn S S Cu Cu S S Cd Sn S S Cu Cu S S Cd Sn S S Cu Cu S S Cd Sn S S Cu", "substrate_atoms": 32, "positions_from_the_learned_potential_A": [[-0.0, 0.01, 6.77], [-0.0, 5.65, 7.07], [-0.0, 2.36, 7.07], [2.0, 2.0, 8.43], [2.0, 6.0, 8.43], [2.02, 4.0, 9.75], [-2.02, 4.0, 9.75], [0.0, 0.0, 11.29], [0.0, 4.0, 11.29], [-0.0, 6.0, 12.84], [0.0, 2.0, 12.84], [2.0, 2.0, 14.14], [2.0, 6.0, 14.14], [2.0, 4.0, 15.43], [-2.0, 4.0, 15.43], [0.0, 0.0, 16.98], [0.0, 4.0, 16.98], [-0.0, 6.0, 18.53], [0.0, 2.0, 18.53], [2.0, 2.0, 19.83], [2.0, 6.0, 19.83], [2.0, 4.0, 21.12], [-2.0, 4.0, 21.12], [0.0, 0.0, 22.69], [-0.0, 4.0, 22.67], [0.01, 5.99, 24.22], [-0.0, 2.02, 24.22], [2.0, 2.0, 25.51], [-2.0, 2.0, 25.53], [2.2, 3.99, 26.81], [-2.2, 4.02, 26.81], [0.0, 4.0, 27.88], [-0.0, 7.99, 53.71], [1.88, 4.09, 53.65], [-1.88, 3.9, 53.65], [-2.0, 5.99, 52.17], [2.0, 5.99, 52.14], [0.07, 5.99, 50.64], [-0.07, 2.0, 50.64], [0.0, 3.99, 49.5], [-0.0, 7.99, 49.51], [-2.0, 4.07, 48.35], [2.0, 3.92, 48.35], [2.0, 5.99, 46.86], [-2.0, 5.99, 46.86], [0.07, 2.0, 45.37], [-0.07, 6.0, 45.37], [0.0, 8.0, 44.21], [-0.0, 4.0, 44.22], [2.0, 4.07, 43.06], [-2.0, 3.92, 43.06], [-2.0, 5.99, 41.57], [2.0, 5.99, 41.57], [0.07, 6.0, 40.08], [-0.07, 2.0, 40.08], [0.0, 4.0, 38.93], [-0.0, 8.0, 38.93], [-2.0, 4.07, 37.77], [2.0, 3.92, 37.77], [2.0, 5.99, 36.28], [-2.0, 5.99, 36.28], [0.07, 2.0, 34.79], [-0.07, 6.0, 34.79], [-4.0, 4.0, 33.66], [0.0, 4.0, 33.65], [2.0, 4.09, 32.49], [-2.0, 3.91, 32.49], [2.0, 2.0, 31.07], [-2.0, 2.0, 30.98], [0.02, 6.08, 29.53], [-0.03, 1.91, 29.53], [-4.0, 4.0, 28.17]], "relaxed_positions_A": [[-0.0, 0.01, 6.77], [-0.0, 5.65, 7.07], [-0.0, 2.36, 7.07], [2.0, 2.0, 8.43], [2.0, 6.0, 8.43], [2.02, 4.0, 9.75], [-2.02, 4.0, 9.75], [0.0, 0.0, 11.29], [0.0, 4.0, 11.29], [0.0, 6.0, 12.84], [0.0, 2.0, 12.84], [2.0, 2.0, 14.14], [2.0, 6.0, 14.14], [2.0, 4.0, 15.43], [-2.0, 4.0, 15.43], [0.0, 0.0, 16.98], [0.0, 4.0, 16.98], [0.0, 6.0, 18.53], [0.0, 2.0, 18.53], [2.0, 2.0, 19.83], [2.0, 6.0, 19.83], [2.0, 4.0, 21.12], [-2.0, 4.0, 21.12], [0.0, 0.0, 22.67], [0.0, 4.0, 22.66], [0.01, 5.99, 24.21], [-0.01, 2.01, 24.21], [2.0, 2.0, 25.5], [-2.0, 2.0, 25.52], [2.2, 3.98, 26.82], [-2.2, 4.02, 26.82], [0.0, 4.0, 27.89], [-0.0, 7.99, 53.74], [1.88, 4.09, 53.67], [-1.88, 3.9, 53.68], [-2.0, 5.99, 52.2], [2.0, 6.0, 52.17], [0.07, 5.99, 50.67], [-0.07, 2.0, 50.67], [0.0, 4.0, 49.53], [-0.0, 8.0, 49.54], [-2.0, 4.07, 48.38], [2.0, 3.93, 48.38], [2.0, 6.0, 46.89], [-2.0, 6.0, 46.89], [0.07, 2.0, 45.4], [-0.07, 6.0, 45.4], [0.0, 8.0, 44.24], [-0.0, 4.0, 44.24], [2.0, 4.07, 43.09], [-2.0, 3.93, 43.09], [-2.0, 6.0, 41.6], [2.0, 6.0, 41.6], [0.07, 6.0, 40.11], [-0.07, 2.0, 40.11], [0.0, 4.0, 38.95], [-0.0, 8.0, 38.95], [-2.0, 4.07, 37.8], [2.0, 3.93, 37.8], [2.0, 6.0, 36.31], [-2.0, 6.0, 36.31], [0.07, 2.0, 34.82], [-0.07, 6.0, 34.82], [-4.0, 4.0, 33.66], [0.0, 4.0, 33.66], [2.0, 4.08, 32.51], [-2.0, 3.92, 32.51], [2.0, 2.0, 31.06], [-2.0, 2.0, 30.99], [0.03, 6.1, 29.54], [-0.03, 1.9, 29.54], [-4.0, 4.0, 28.16]], "largest_force_eV_per_A": 0.032}, "notes_on_the_results": {"known_limit": "Our DFT code often warns that a k-mesh, which is shifted off Γ, lacks the crystal's symmetry. For 107 bulk crystals with that warning, the HSE06 gaps were within 0.1 eV of VASP's. Its effect on the slabs is untested. ", "warnings": ["AlInP₂'s bare levels, and so the dipole, are those of its partly filled plane, and may be far from a real surface's. So may the line-up, where the crystals hardly bond.", "Cu₂CdSnS₄'s bare levels, and so the dipole, are those of its partly filled plane, and may be far from a real surface's. So may the line-up, where the crystals hardly bond.", "In r²SCAN's narrower gaps the two crystals' bands overlap, so charge that passes between them may make the offsets too small."]}, "run_times": ["structure search with the learned potential PET-MAD and D3 (72 atoms): 161 s on 16 vCPUs (AMD EPYC).", "r²SCAN+rVV10 potentials and edges of a bulk crystal in our DFT code, 2 runs (4 to 8 atoms): 5 s each on 16 vCPUs (AMD EPYC).", "HSE06 band edges of a bulk crystal in our DFT code, 2 runs (4 to 8 atoms): 7 to 10 s each on 16 vCPUs (AMD EPYC).", "r²SCAN+rVV10 relaxation of a slab in our DFT code, 3 runs (32 to 72 atoms): 54 to 158 s each on 16 vCPUs (AMD EPYC, Intel Xeon).", "r²SCAN+rVV10 single point of a slab in our DFT code, 3 runs (32 to 72 atoms): 23 to 124 s each on 16 vCPUs (AMD EPYC, Intel Xeon)."]}